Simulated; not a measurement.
{"series": "The (110) films of CuAl2 (θ phase) with both faces ending in Al that, as cut, lies 1.35 Å above the next layer, of Al, with F on the upper face", "what_changes": "the thickness", "about": "These values are gathered from the members' own records, and the series may have further members that aren't given here. A pair of members is compared in the methods that have both. The methods disagree on it if two put it in opposite orders, each by more than any stated margin, and it's otherwise too close to tell if one is within that margin. Signs are counted likewise. A percentage is null where the mean size is within the margin. Agreement between methods doesn't show that they're right.", "quantities": [{"quantity": "the ballistic conductance per area along [001], in 1/(fΩ m²)", "methods_and_checks": ["Plane-wave DFT in VASP, for perfect, free-standing cuts through the crystal, relaxed in r²SCAN, and scaled to each other method's lattice. The cover has one atom in each repeat of the bare film, or 4.9 per nm². It's perfectly ordered, so it changes the bands but scatters nothing. Its atoms lie 4.8 Å apart, in rows that are 4.2 Å apart and run at 0° to [001] and 61° to [1-1-1]. Sizes are nominal. The ballistic conductance counts the open channels at 300 K, and isn't a resistivity. It hasn't been checked against measurements."], "members": [{"member": "0.57 nm, of Al6Cu2F", "r²SCAN": 0.584, "PBEsol": 0.618, "RPBE": 0.607}, {"member": "0.99 nm, of Al10Cu4F", "r²SCAN": 0.556, "PBEsol": 0.579, "RPBE": 0.563}, {"member": "1.84 nm, of Al18Cu8F", "r²SCAN": 0.597, "PBEsol": 0.634, "RPBE": 0.637}, {"member": "3.11 nm, of Al30Cu14F", "r²SCAN": 0.675, "PBEsol": 0.691, "RPBE": 0.68}], "agreement": {"margin": 0.03, "all methods": {"on_each_member's_sign": {"agree": 4, "disagree": 0}, "on_each_pair's_order": {"agree": 4, "disagree": 0, "too_close_to_tell": 2}}, "PBEsol against r²SCAN": {"on_each_member's_sign": {"agree": 4, "disagree": 0}, "on_each_pair's_order": {"agree": 4, "disagree": 0, "too_close_to_tell": 2}, "mean_difference": 0.0275, "mean_absolute_difference_as_percent_of_the_mean_size": 4.6, "mean_absolute_difference_in_changes_between_members_as_percent_of_their_mean_size": 20.0}, "RPBE against r²SCAN": {"on_each_member's_sign": {"agree": 4, "disagree": 0}, "on_each_pair's_order": {"agree": 4, "disagree": 0, "too_close_to_tell": 2}, "mean_difference": 0.0187, "mean_absolute_difference_as_percent_of_the_mean_size": 3.1, "mean_absolute_difference_in_changes_between_members_as_percent_of_their_mean_size": 32.7}}}, {"quantity": "the ballistic conductance per area along [1-1-1], in 1/(fΩ m²)", "methods_and_checks": ["Plane-wave DFT in VASP, for perfect, free-standing cuts through the crystal, relaxed in r²SCAN, and scaled to each other method's lattice. The cover has one atom in each repeat of the bare film, or 4.9 per nm². It's perfectly ordered, so it changes the bands but scatters nothing. Its atoms lie 4.8 Å apart, in rows that are 4.2 Å apart and run at 0° to [001] and 61° to [1-1-1]. Sizes are nominal. The ballistic conductance counts the open channels at 300 K, and isn't a resistivity. It hasn't been checked against measurements."], "members": [{"member": "0.57 nm, of Al6Cu2F", "r²SCAN": 0.635, "PBEsol": 0.675, "RPBE": 0.656}, {"member": "0.99 nm, of Al10Cu4F", "r²SCAN": 0.593, "PBEsol": 0.615, "RPBE": 0.611}, {"member": "1.84 nm, of Al18Cu8F", "r²SCAN": 0.585, "PBEsol": 0.624, "RPBE": 0.634}, {"member": "3.11 nm, of Al30Cu14F", "r²SCAN": 0.675, "PBEsol": 0.694, "RPBE": 0.679}], "agreement": {"margin": 0.03, "all methods": {"on_each_member's_sign": {"agree": 4, "disagree": 0}, "on_each_pair's_order": {"agree": 3, "disagree": 0, "too_close_to_tell": 3}}, "PBEsol against r²SCAN": {"on_each_member's_sign": {"agree": 4, "disagree": 0}, "on_each_pair's_order": {"agree": 4, "disagree": 0, "too_close_to_tell": 2}, "mean_difference": 0.03, "mean_absolute_difference_as_percent_of_the_mean_size": 4.8, "mean_absolute_difference_in_changes_between_members_as_percent_of_their_mean_size": 25.6}, "RPBE against r²SCAN": {"on_each_member's_sign": {"agree": 4, "disagree": 0}, "on_each_pair's_order": {"agree": 3, "disagree": 0, "too_close_to_tell": 3}, "mean_difference": 0.023, "mean_absolute_difference_as_percent_of_the_mean_size": 3.7, "mean_absolute_difference_in_changes_between_members_as_percent_of_their_mean_size": 44.2}}}, {"quantity": "the adsorption energy over half a molecule, in eV", "methods_and_checks": ["Plane-wave DFT in VASP, for perfect, free-standing cuts through the crystal, relaxed in r²SCAN, and scaled to each other method's lattice. The cover has one atom in each repeat of the bare film, or 4.9 per nm². It's perfectly ordered, so it changes the bands but scatters nothing. Its atoms lie 4.8 Å apart, in rows that are 4.2 Å apart and run at 0° to [001] and 61° to [1-1-1]. Sizes are nominal. The ballistic conductance counts the open channels at 300 K, and isn't a resistivity. It hasn't been checked against measurements."], "members": [{"member": "0.57 nm, of Al6Cu2F", "r²SCAN": -4.85, "PBEsol": -4.59, "RPBE": -4.34}, {"member": "0.99 nm, of Al10Cu4F", "r²SCAN": -4.85, "PBEsol": -4.57, "RPBE": -4.35}, {"member": "1.84 nm, of Al18Cu8F", "r²SCAN": -4.85, "PBEsol": -4.58, "RPBE": -4.35}, {"member": "3.11 nm, of Al30Cu14F", "r²SCAN": -4.85, "PBEsol": -4.58, "RPBE": -4.35}], "agreement": {"margin": 0.03, "all methods": {"on_each_member's_sign": {"agree": 4, "disagree": 0}, "on_each_pair's_order": {"agree": 0, "disagree": 0, "too_close_to_tell": 6}}, "PBEsol against r²SCAN": {"on_each_member's_sign": {"agree": 4, "disagree": 0}, "on_each_pair's_order": {"agree": 0, "disagree": 0, "too_close_to_tell": 6}, "mean_difference": 0.27, "mean_absolute_difference_as_percent_of_the_mean_size": 5.6, "mean_absolute_difference_in_changes_between_members_as_percent_of_their_mean_size": null}, "RPBE against r²SCAN": {"on_each_member's_sign": {"agree": 4, "disagree": 0}, "on_each_pair's_order": {"agree": 0, "disagree": 0, "too_close_to_tell": 6}, "mean_difference": 0.502, "mean_absolute_difference_as_percent_of_the_mean_size": 10.4, "mean_absolute_difference_in_changes_between_members_as_percent_of_their_mean_size": null}}}]}